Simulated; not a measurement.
{"title": "Diffusion of H through Pd, as an interstitial", "series": ["H in elemental metals, between the sites", "Light impurities in Pd, between the sites"], "method": "Plane-wave PAW DFT in VASP 6.6.1, in a neutral periodic cell of the ideal crystal, of fixed size, with no spin–orbit coupling. The supercells have no spin, though PBEsol tested the guest's main structures for a moment. The learned potentials PET-OMat-S 1.0 and PET-MAD-S 1.6 proposed structures and shaped the optimiser's steps, and give none of the values. r²SCAN relaxed them with quicker settings: a coarse 2×2×2 k-mesh, a smearing of 0.2 eV, a cutoff of 400 eV, and softer PAW datasets, some with fewer semicore shells. Those also gave the guest's force constants, by central differences with the host held still. Its final energies are single points at 500 eV, with the recommended or harder datasets, on a 5×5×5 mesh in the coarse mesh's density (Harris's energy), extrapolated from a smearing of 0.1 eV to none. For those each structure was given any symmetry that it had within 0.1 Å, and stretched to those datasets' lattice, which was relaxed at 800 eV. r²SCAN+rVV10, PBEsol and RPBE gave single points at those structures on the coarse mesh, stretched to each one's own lattice (for r²SCAN+rVV10 only to first order, by the pressure), and take r²SCAN's correction for the mesh and its force constants. Each relaxed its own gases and elements.", "search": "Between them the potentials found 5 forms and tried 48 paths. r²SCAN's runs on those that could matter numbered 4 for single points, 2 for relaxations and 1 for searches for saddles. Each new saddle that converged was followed down to its ends. Twenty random cases were searched again, harder and from another seed but with the same potentials. They gave no path that was over 0.02 eV (1%) lower. The guest may push out a host atom that stays near, but the crystal has no other defect. In a real film, grain boundaries are often much faster than the lattice.", "definitions": "A migration barrier is the highest saddle of the lowest path found on which the guest can travel without end in those directions, over its lowest form. Directions are on the conventional cell's three axes. The diffusivity is a lone interstitial's, from harmonic transition-state theory for each hop found, summed over the crystal's network of them. It counts only the guest's own vibrations, and leaves out the host's, tunnelling, recrossing, expansion, melting and changes of phase. The theory fails where a barrier is under a few kT, and an error of 0.1 eV is 0.75 decades at 400 °C. The activation energy and D₀ are those of the tangent to ln D against 1/kT. The permeability is the interstitials' steady flux times a film's thickness, with 1 bar of each named gas on one side and no guest on the other. It assumes a dilute solution, surfaces in equilibrium with the gases, and that no compound of the guest forms, so under a reactive gas it's only a coefficient, to be scaled down to the guest's real activity. A relaxation volume is the defect's swelling of the crystal at a fixed shape: the rise in the cell's pressure times its volume, over the bulk modulus for an even scaling of the perfect crystal. A free crystal's can differ much where the crystal is anisotropic or its atoms shift under pressure, and a small one even in sign. The strain energy is roughly what the even swelling would release, and hasn't been taken off.", "known_errors": "The main method was set against measurements of hydrogen in metals: 7 activation energies were off by 22% on average (0.05 eV, at worst 0.19, and 5 too high), and their changes between hosts by 44%, with the right sign in 11 of the 12 large ones; 6 diffusivities were off by 0.3 decades on average (at worst 0.6, and 4 too high). That missed our marks for the activation energies. Any other quantity here is unchecked. In tests, a still finer mesh moved barriers by up to 0.04 eV (3%) in eight cases, harder datasets at 600 eV by up to 0.01 eV (1%) in six, and a self-consistent density by as much in five. The fine mesh's own correction can be 0.2 eV (about 10%), so the path that the coarse one chose may not be quite the lowest. The cell's size wasn't tested. Relaxation volumes come from the coarse mesh, and were up to 12% off for five interstitials, and probably about 20% for copper's vacancy, though one doubtful test gave 50%. A hop that seemed to lie well under the highest had only one single point, which can miss its top.", "doubts": ["With spin, r²SCAN makes this crystal ferromagnetic, though PBEsol doesn't. These runs leave that out."], "host": {"name": "Pd", "structure": "face-centred cubic", "space_group": "Fm-3m (225)", "r²SCAN lattice constants, Å": [3.915, 3.915, 3.915], "r²SCAN bulk modulus, under a uniform stretch with no relaxation, GPa": 184, "supercell": "108 sites, about 12 Å or more from their images"}, "traps": "In r²SCAN, a vacancy binds this guest by 0.25 eV. Such traps lower the effective diffusivity, but not the steady permeation by interstitials.", "values": {"migration barrier in all three dimensions, eV": {"static": {"r²SCAN": 0.12, "r²SCAN+rVV10": 0.14, "PBEsol": 0.27, "RPBE": 0.13}, "with zero-point energies": {"r²SCAN": 0.22, "r²SCAN+rVV10": 0.25, "PBEsol": 0.39, "RPBE": 0.24}}, "agreement": "r²SCAN, r²SCAN+rVV10, PBEsol and RPBE put the lowest static barrier from 0.12 to 0.27 eV, a spread of 125% of r²SCAN's value. Only r²SCAN is at its own minimum and saddle, which may explain part of that.", "diffusivity": {"log₁₀ D, with D in m²/s": {"100 °C": {"r²SCAN": -9.8, "r²SCAN+rVV10": -10.1, "PBEsol": -12.0, "RPBE": -10.0}, "400 °C": {"r²SCAN": -8.6, "r²SCAN+rVV10": -8.8, "PBEsol": -9.8, "RPBE": -8.7}, "800 °C": {"r²SCAN": -8.2, "r²SCAN+rVV10": -8.3, "PBEsol": -8.9, "RPBE": -8.2}}, "activation energy at 400 °C, eV": {"r²SCAN": 0.17, "r²SCAN+rVV10": 0.2, "PBEsol": 0.34, "RPBE": 0.19}, "log₁₀ D₀ at 400 °C, with D₀ in m²/s": {"r²SCAN": -7.3, "r²SCAN+rVV10": -7.3, "PBEsol": -7.3, "RPBE": -7.3}}, "r²SCAN's diffusivity of deuterium over that of H": {"100 °C": 1.51, "400 °C": 0.93, "800 °C": 0.79}, "log₁₀ of the permeability, in atoms m⁻¹ s⁻¹": {"under H₂": {"100 °C": {"r²SCAN": 19.0, "r²SCAN+rVV10": 19.1, "PBEsol": 20.2, "RPBE": 16.9}, "400 °C": {"r²SCAN": 19.2, "r²SCAN+rVV10": 19.3, "PBEsol": 19.9, "RPBE": 18.1}, "800 °C": {"r²SCAN": 19.3, "r²SCAN+rVV10": 19.4, "PBEsol": 19.7, "RPBE": 18.6}}}}, "the lowest form, in r²SCAN": {"note": "This is the lowest form only without vibrations. With zero-point energies one whose nearest atoms are 6 Pd lies 0.13 eV under it, and the values with vibrations count that one.", "form": "The guest lies 1.69 Å from the nearest site, which is one of Pd.", "guest's nearest atoms' distances, Å": {"Pd": [1.77, 1.77, 1.77, 1.77]}, "guest's Bader charge, e": -0.06, "guest's Bader volume, Å³": 2.4, "quanta of the guest's vibrations, meV": [125, 125, 125], "relaxation volume, Å³": 3.9, "strain energy of the fixed cell, eV": 0.01, "atoms around the guest (x y z from it, Å)": "Pd 1.02 1.02 1.02; Pd -1.02 -1.02 1.02; Pd 1.02 -1.02 -1.02; Pd -1.02 1.02 -1.02; Pd 0.98 0.98 -2.95; Pd -0.98 -0.98 -2.95; Pd 0.98 -0.98 2.95; Pd -0.98 0.98 2.95; Pd -2.95 0.98 0.98; Pd 2.95 -0.98 0.98; Pd 0.98 -2.95 0.98; Pd -0.98 2.95 0.98; Pd -2.95 -0.98 -0.98; Pd 2.95 0.98 -0.98; Pd 0.98 2.95 -0.98; Pd -0.98 -2.95 -0.98"}, "the highest saddle for travel in all three dimensions, in r²SCAN": {"on a hop in which": "the guest moves 1.7 Å", "form": "The guest lies 1.6 Å from the nearest site, which is one of Pd.", "guest's nearest atoms' distances, Å": {"Pd": [1.7, 1.7, 1.7]}, "guest's Bader charge, e": -0.03, "guest's Bader volume, Å³": 2.5, "quanta of the guest's vibrations across the path, meV": [164, 164], "relaxation volume, Å³": 4.0, "strain energy of the fixed cell, eV": 0.01, "atoms around the guest (x y z from it, Å)": "Pd 1.45 0.63 0.63; Pd -0.63 -1.45 0.63; Pd -0.63 0.63 -1.45; Pd 1.37 -1.37 -1.37; Pd -0.59 0.59 2.56; Pd -2.56 0.59 0.59; Pd -0.59 2.56 0.59; Pd 1.38 -1.38 2.56; Pd -2.56 -1.38 -1.38; Pd 1.38 2.56 -1.38"}, "path": {"about": "These hops can be repeated without end, with any steps between forms that differ by under 0.35 Å, which are taken to have no barrier and aren't listed. Energies here are r²SCAN's with the quicker settings, which can be 0.1 eV or more off, over form A, which is the lowest. A form with no energy wasn't fully relaxed in DFT, and its shape may be a learned potential's.", "forms": {"A": {"energy, eV": 0.0, "form": "The guest lies 1.69 Å from the nearest site, which is one of Pd.", "guest's nearest atoms' distances, Å": {"Pd": [1.77, 1.77, 1.77, 1.77]}}, "B": {"energy, eV": 0.02, "form": "The guest lies 1.96 Å from the nearest site, which is one of Pd.", "guest's nearest atoms' distances, Å": {"Pd": [1.98, 1.98, 1.98, 1.98, 1.98, 1.98]}}}, "hops": [{"from": "A", "to": "B", "in which": "the guest moves 1.7 Å", "top, eV": 0.12}, {"from": "B", "to": "A", "in which": "the guest moves 1.7 Å", "top, eV": 0.12}]}, "run_times": ["a perfect crystal, relaxed in r²SCAN in VASP, 3 runs (1 atoms): 55 to 82 s each on 32 vCPUs (AMD EPYC).", "a perfect crystal, relaxed in PBEsol in VASP, 2 runs (1 atoms): 44 to 87 s each on 32 vCPUs (AMD EPYC).", "a perfect crystal, relaxed in RPBE in VASP, 2 runs (1 atoms): 51 to 67 s each on 32 vCPUs (AMD EPYC).", "a perfect crystal, relaxed in r²SCAN+rVV10 in VASP, 2 runs (1 atoms): 38 to 64 s each on 32 vCPUs (AMD EPYC).", "a reference gas, relaxed in r²SCAN in VASP, with its vibrations (2 atoms): 197 s on 16 vCPUs (AMD EPYC).", "a reference gas, relaxed in PBEsol in VASP, with its vibrations (2 atoms): 195 s on 16 vCPUs (AMD EPYC).", "a reference gas, relaxed in RPBE in VASP, with its vibrations (2 atoms): 90 s on 16 vCPUs (AMD EPYC).", "a reference gas, relaxed in r²SCAN+rVV10 in VASP, with its vibrations (2 atoms): 550 s on 16 vCPUs (AMD EPYC).", "single points in r²SCAN and r²SCAN+rVV10 in VASP, with Bader charges by critic2, and r²SCAN's levels on the fine mesh, 4 runs (108 to 109 atoms): 2,987 to 4,586 s each on 32 vCPUs (AMD EPYC, Intel Xeon).", "a PBEsol single point in VASP, on the coarse mesh, 4 runs (108 to 109 atoms): 579 to 840 s each on 16 vCPUs (AMD EPYC, Intel Xeon).", "a RPBE single point in VASP, on the coarse mesh, 4 runs (108 to 109 atoms): 672 to 1,103 s each on 16 vCPUs (AMD EPYC, Intel Xeon).", "a search for forms and paths with the learned potential PET-OMat-S 1.0, which only proposes structures (109 atoms): 373 s on 8 vCPUs (AMD EPYC).", "a search for forms and paths with the learned potential PET-MAD-S 1.6, which only proposes structures (109 atoms): 660 s on 8 vCPUs (AMD EPYC).", "the choice of the next runs, with any further paths from the learned potential PET-OMat-S 1.0, 3 runs: 2 s each on 4 vCPUs (AMD EPYC).", "a r²SCAN single point in VASP, to screen a proposed structure, 4 runs (109 atoms): 979 to 1,099 s each on 16 vCPUs (AMD EPYC, Intel Xeon).", "a r²SCAN relaxation in VASP, with the guest's force constants, 2 runs (109 atoms): 1,810 to 3,075 s each on 32 vCPUs (AMD EPYC).", "a r²SCAN search for a saddle in VASP, with the guest's force constants and a descent to its ends (109 atoms): 5,885 s on 32 vCPUs (AMD EPYC).", "PBEsol single points in VASP, with and without spin, 2 runs (109 atoms): 2,044 to 2,559 s each on 16 vCPUs (AMD EPYC)."]}